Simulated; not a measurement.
{"reaction": "Ni(tmeda)Cl2 + F → Ni(CH3N(CH3)CH2CHN(CH3)CH3)Cl2 + HF", "what": "Abstraction in the gas: F takes H from C.", "abbreviations": {"tmeda": "tetramethylethylenediamine, C6H16N2"}, "about": "One reaction of two uncharged molecules in the gas. The first is a precursor for atomic layer or chemical vapour deposition, a fragment of one or the product of its earlier exchanges, and the other a co-reactant, etchant, by-product or radical that it may meet. Such reactions run where doses overlap, and are only analogues of those on a surface. The reaction was listed by rule, so the same pair may react faster in another way, and its molecules may never have been made. Each is taken as a monomer, though some, such as BH3 and many of Al's, dimerise. Formulas show which atoms are joined, and no multiple bonds.", "method": {"program": "PySCF 2.15.1, in Gaussian basis sets with density fitting. Elements beyond Kr have scalar-relativistic core potentials, and lighter ones no relativity.", "search": "The learned potential OrbMol-v2 searched each molecule's shapes, conformers and spins. It sought the path from random guesses with the bonds half made, and by drawing the free molecules together, and followed each saddle down on both sides. Isomers of one complex are taken to interconvert freely.", "structures": "The lowest few forms of each molecule and the lowest path's saddles were relaxed in ωB97X-D3(BJ), in def2-TZVP with def2-SVP on C and H. So were that path's intermediates, and the reactants' complex and the deepest one where the potential binds them by over 34 kJ/mol, in one whole spin. That functional also gave the harmonic vibrations (by finite differences), the dipoles, the Mayer bond orders and the Hirshfeld charges, whose free atoms are spherical, spin-restricted Hartree–Fock ones.", "energies": "Single points on those structures in def2-TZVPD, with no counterpoise correction. ωB97M-V is the main method, and each molecule has the spin that is lowest in it. Open shells are unrestricted, and so is a singlet saddle, pair's complex or molecule with a partly filled d shell, where ωB97X-D3(BJ) finds that lower. Those states were tested for stability only in that functional, from which the others start. The d⁰ molecules of Cr, Ru and Os were tested too, unless a doubt says otherwise, but are taken as open shells only where all four functionals prefer that by 8 kJ/mol or more, since exact exchange favours it. Other singlet molecules are restricted and untested. r²SCAN has no exact exchange, and usually puts barriers too low. Spin–orbit coupling is left out, but for the levels of free O, OH and halogen atoms, which are from separate first-order PBE0 runs in our DFT code.", "thermal_terms": "Ideal gases at 1 bar, of rigid rotors with unscaled harmonic vibrations, each in one conformer. The entropy of modes under about 100 cm⁻¹ is damped by Grimme's formula. All the methods share these terms.", "rates": "Transition-state theory from the free reactants over each saddle, with Eckart's tunnelling. That is in series with their meeting, as hard spheres 5 Å across, and with the products' parting, by detailed balance with such a meeting (or for a single product, with its falling apart at kT/h). They're forward rates, in the limit of high pressure, with any complex in a steady state. An error of 10 kJ/mol changes one eightfold at 300 °C. The shared entropies' error can be tenfold too, and isn't in the spread."}, "known_errors": ["Against measurements on small molecules, ωB97M-V missed three of our five marks. Its reaction enthalpies are off by 7 kJ/mol on average (8%) in 27 cases with no transition metal, which passed, and by 20 (24%) in 14 with one, which missed. Its 16 rates of abstraction are off threefold on average, which passed. Its 12 other rates are off twentyfold, and their changes between like cases by 106%, which missed. The worst are its only two of transition metals: Ti(NMe2)4 with NH3 is ten million times too slow, for no known reason, and Fe(CO)4 with H2, which changes spin, 20,000 times too fast. Its 20 activation energies are off by 7 kJ/mol (42%), which missed. In that order CCSD(T), which lacks that Ti case, is off by 6%, 16%, elevenfold, eightfold and 21%. Four more cases have no calculated rate. Nearly all the rates are of silanes and germanes, and none is of Mo, W, Ru, Rh or Ir, nor of an exchange between centres, a silylation, an addition to an oxo or a transfer of O.", "In 47 random cases with a rate, most of them small, a separate search from other random starts gave one over ten times higher in 1 (2%), by 300,000 times, and over ten times lower in 2.", "DFT refines only the potential's lowest saddle for a stage, unless that fails. "], "molecules": {"Ni(tmeda)Cl2": {"spin": "triplet", "reacting_bonds": ["C–H 1.11 Å, order 0.93"], "charges_e": ["Ni +0.28", "C -0.02"], "dipole_D": 8.09, "symmetry_number": 2}, "F": {"spin": "doublet", "dipole_D": 0.0, "symmetry_number": 1}, "Ni(CH3N(CH3)CH2CHN(CH3)CH3)Cl2": {"spin": "doublet", "charges_e": ["Ni +0.19"], "dipole_D": 7.64, "symmetry_number": 1}, "HF": {"spin": "singlet", "reacting_bonds": ["F–H 0.93 Å, order 0.97"], "charges_e": ["F -0.22"], "dipole_D": 1.9, "symmetry_number": 1}}, "reaction_enthalpy_at_298_K_kJ_mol": {"ωB97M-V": -185.4, "PW6B95-D3(BJ)": -209.3, "PBE0-D3(BJ)": -200.2, "r²SCAN-D4": -227.6, "range": "42.2 kJ/mol, 21% of their mean size", "signs": "agree"}, "of_which_zero_point_kJ_mol": -12.1, "reaction_entropy_at_298_K_J_mol_K": 33.3, "ωB97M-V_reaction_free_energy_at_1_bar_kJ_mol": {"100 °C": -197.6, "200 °C": -200.5, "300 °C": -203.4, "400 °C": -206.3}, "paths": [{"whole_spin": "doublet", "tries": 176, "path": "The lowest found. A lower one may exist.", "stages": [{"saddle_between": "the reactants' complex and the products' complex, by descents in DFT", "imaginary_mode_cm-1": "246i", "enthalpy_over_the_free_reactants_at_298_K_kJ_mol": {"ωB97M-V": -100.2, "PW6B95-D3(BJ)": -120.1, "PBE0-D3(BJ)": -112.7, "r²SCAN-D4": -146.3, "range": "46.1 kJ/mol, 38% of their mean size", "signs": "agree"}, "of_which_zero_point_kJ_mol": -9.2, "entropy_at_298_K_J_mol_K": -111.9, "parting": ["C–H 1.17 Å, order 0.69"], "forming": ["F–H 1.59 Å, order 0.14"], "other_bonds_between_the_two": ["Ni–F 1.95 Å, order 0.42"], "charge_on_the_first_reactants_atoms_e": 0.33, "spin_on_them": 1.02, "structure_Å": "Ni 0.00 0.00 0.00; C 1.56 4.22 -2.65; H 1.11 3.65 -3.49; H 2.60 3.90 -2.52; H 1.51 5.29 -2.89; N 0.80 3.95 -1.44; C -0.56 4.46 -1.37; H -0.71 5.03 -0.44; H -1.25 3.59 -1.37; H -0.76 5.11 -2.23; C 1.17 2.85 -0.65; H 2.23 2.62 -0.77; H 0.53 2.00 -1.15; C 0.65 2.83 0.78; H 1.22 3.54 1.42; H -0.40 3.14 0.78; N 0.69 1.48 1.37; C 2.06 1.10 1.76; H 2.03 0.07 2.16; H 2.71 1.08 0.88; H 2.46 1.79 2.53; C -0.18 1.46 2.56; H -1.22 1.64 2.25; H -0.13 0.46 3.02; H 0.13 2.23 3.29; Cl -0.63 -1.62 1.35; Cl 1.79 -0.17 -1.37; F -0.93 1.35 -1.06"}], "lowest_complexes_found": [{"what": "the products' complex", "enthalpy_over_the_free_reactants_at_298_K_kJ_mol": {"ωB97M-V": -233.2, "PW6B95-D3(BJ)": -257.2, "PBE0-D3(BJ)": -250.8, "r²SCAN-D4": -279.1, "range": "45.9 kJ/mol, 18% of their mean size", "signs": "agree"}, "entropy_at_298_K_J_mol_K": -96.5, "parting": ["C–H 3.14 Å, order 0.00"], "forming": ["F–H 0.96 Å, order 0.84"], "charge_on_the_first_reactants_atoms_e": 0.24, "spin_on_them": 1.0}, {"what": "the reactants' complex", "enthalpy_over_the_free_reactants_at_298_K_kJ_mol": {"ωB97M-V": -183.1, "PW6B95-D3(BJ)": -198.7, "PBE0-D3(BJ)": -184.9, "r²SCAN-D4": -256.9, "range": "73.8 kJ/mol, 36% of their mean size", "signs": "agree"}, "entropy_at_298_K_J_mol_K": -153.5, "parting": ["C–H 1.10 Å, order 0.91"], "forming": ["F–H 2.33 Å, order 0.00"], "other_bonds_between_the_two": ["Ni–F 1.81 Å, order 0.68"], "charge_on_the_first_reactants_atoms_e": 0.3, "spin_on_them": 0.99}]}], "rates": {"°C": [100, 200, 300, 400], "log10_rate_constant_cm3_per_molecule_and_s": {"ωB97M-V": [-9.3, -9.2, -9.2, -9.2], "PW6B95-D3(BJ)": [-9.3, -9.2, -9.2, -9.2], "PBE0-D3(BJ)": [-9.3, -9.2, -9.2, -9.2], "r²SCAN-D4": [-9.3, -9.2, -9.2, -9.2], "range": [0.0, 0.0, 0.0, 0.0]}, "ωB97M-V_log10_chance_per_collision": [0.0, 0.0, 0.0, 0.0], "ωB97M-V_limited_at_300_°C_by": "the reactants' meeting, so this is only a ceiling, and the need to line up can make the real rate far lower", "ωB97M-V_tunnelling_factor_at_the_highest_saddle": [1.0, 1.0, 1.0, 1.0]}, "doubts": ["Some of these results are doubtful; see the notes after them."], "notes_on_the_results": {"doubts": ["Ni(CH3N(CH3)CH2CHN(CH3)CH3)Cl2 mixes spins (⟨S²⟩ is 1.17 in ωB97M-V, for 0.75), so one determinant describes it poorly, and nothing was projected out.", "The doublet saddle mixes spins (⟨S²⟩ is 1.76 in ωB97M-V, for 0.75), so one determinant describes it poorly, and nothing was projected out.", "A complex mixes spins (⟨S²⟩ is 1.15 in ωB97M-V, for 0.75), so one determinant describes it poorly, and nothing was projected out.", "On the potential the doublet saddle's descent towards the products stops in a strained form, about 160 kJ/mol over them. The way between the two wasn't sought, so the barrier may be higher.", "Its highest saddle lies below the free reactants in electronic energy, where transition-state theory overstates the rate. No barrier was sought on the way into the complex before it."]}, "run_times": ["search over shapes, conformers and spins, with the learned potential OrbMol-v2, 2 runs (26 to 27 atoms): 125 to 150 s each on 16 vCPUs (AMD EPYC, Intel Xeon).", "ωB97X-D3(BJ) relaxations and vibrations, and single points in four functionals, in PySCF, 2 runs (26 to 27 atoms): 5,583 to 8,752 s each on 16 vCPUs (Intel Xeon).", "ωB97X-D3(BJ) relaxations and vibrations, and single points in four functionals, in PySCF, 2 runs (1 to 2 atoms): 7 to 10 s each on 4 vCPUs (AMD EPYC, Intel Xeon).", "search over shapes, conformers and spins, with the learned potential OrbMol-v2 (2 atoms): 12 s on 4 vCPUs (AMD EPYC).", "search for a reaction's path, with the learned potential OrbMol-v2, 2 runs (28 atoms): 1,316 to 1,409 s each on 16 vCPUs (AMD EPYC).", "ωB97X-D3(BJ) saddle search and vibrations, and single points in four functionals, in PySCF (28 atoms): 34,081 s on 16 vCPUs (AMD EPYC).", "ωB97X-D3(BJ) relaxation of a complex, its vibrations, and single points in four functionals, in PySCF, 2 runs (28 atoms): 8,010 to 12,730 s each on 16 vCPUs (AMD EPYC)."]}